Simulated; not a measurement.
{"film": "amorphous InGaZnO₄", "defect": "an added H₂ molecule", "series": "H₂ molecules in amorphous InGaZnO₄, from site to site", "method": "Plane-wave PAW DFT in our DFT code, at the one k-point (¼, ¼, ¼) and at the film's own fixed lattice. r²SCAN found the structures, with the middle of a smooth cutoff at 330 eV in the searches and then at 540 eV. HSE06, DD-PBE0 and HISS are single points at those structures, at 510 eV. DD-PBE0 has 1/ε∞ = 0.276 of exact exchange, by the film's calculated ε∞, and HISS is a double range-separated hybrid. An even number of electrons was relaxed without spin, and then tested for a lower magnetic state in r²SCAN, but in the hybrids only at saddles with a narrow gap. \"HSE06, relaxed\" is no single point, but has each structure converged again in HSE06. At each charge DFT relaxed starting structures about the site, and for a full shell that stayed there a learned potential proposed more. The lowest form at the site was taken, which needn't be the lowest in the cell. Where hops were searched, it then settled, step by step, into any lower minimum that it reaches with its electrons kept, either over less than 0.2 eV or, if that minimum is no hop away, by a way no higher than its lowest hop. Values are for the settled form unless they say otherwise. Only intact H₂ was searched, and a split pair may lie lower. Its turning is treated as a harmonic vibration, which is crude in a wide void. A hop moves an O or H by over 1.5 Å to another site, or changes what an H is bonded to. It keeps any trapped electrons at every minimum and saddle on its way, and in r²SCAN has a barrier back of at least 0.15 eV. Its barrier is r²SCAN's highest saddle over the start, with no zero-point energy or correction for images. Where it has several, those within 0.1 eV of that one were tested too, and some lower ones, as where its prefactor is large. Its rate adds the waiting time over any of them that lengthens the wait by a quarter or more in some method. An untested one may still be the slowest. A rate is along that one way, and counts no time in any minimum but the start. A hop's end may fall further. A single hop may be undone, so these aren't the activation energies of diffusion. Climbing-image nudged elastic bands (NEBs) ran towards the likeliest neighbouring minima. A saddle was sought at each hump, and any that converged was relaxed down both sides, until saddles, or NEBs with no hump, joined the two ends, or a few rounds had run. The lowest hops found are given, with each sort of end in turn. Rates are from harmonic transition-state theory with quantum modes and no thermal expansion, times Skodje and Truhlar's tunnelling factor for a parabolic barrier. A prefactor is one saddle's rate divided by exp(−barrier/kT), so it includes the zero-point energy, which the barrier leaves out. Every method's rate has r²SCAN's prefactor, in which any other mode within 15 cm⁻¹ of zero counts as 15. The modes are the whole cell's, at the lower cutoff. Structures and charges are r²SCAN's. In, Ga and Zn count as bonded to O within 2.65, 2.35 and 2.5 Å, and to H within 2.45, 2.2 and 2.25. A bond to O is broken or made if it passes that by 0.15 Å on both sides. Coordinates are in Å from the O, the vacant site, the H or the middle of two H.", "film's_making": "The film is modelled by 8 cubic, periodic and stoichiometric cells of 168 atoms, with no surface and no hydrogen of their own. A learned potential cooled each from a melt, at 10 K/ps from 1,900 to 700 K, at no pressure. r²SCAN relaxed the cells to zero pressure, though a cube keeps a shear stress of about 1 GPa, and aged them: it put a vacancy (neutral, and +2) or a proton at each O, or a hydride beside each metal atom, relaxed, undid that and relaxed again, and kept any form that was over 0.04 eV lower with no O–O or metal–metal bond. A wider search can still find lower ones. A sputtered or ALD film isn't made so, and its structure may differ.", "known_errors": "At 34 sites r²SCAN's search was repeated with twice the effort and another seed. Of their 50 lowest barriers, 37 stayed within 0.05 eV. The rest moved by a median of 24%, and three several-fold, mostly as the defect began in another form. At the full cutoff and with opposite finite differences, 12 hops' r²SCAN prefactors moved by 0.08 of a decade (root mean square; 20%), but the harmonic approximation itself wasn't tested. Converged again in cells eight times as large, in r²SCAN at the lower cutoff, 61 barriers moved by 0.10 eV (root mean square; 12% of their mean), and most where the defect rearranges the film widely. Nine more had saddles whose filled level lay over r²SCAN's conduction edge or within 0.3 eV of it, and at least four of those ionised. Even with their electrons kept at the defect, the nine fell by 25% on average (17% in HSE06 at those structures), and two by over 75%. At the same structures, 31 r²SCAN barriers differed in VASP by 0.05 eV (root mean square; 6%). Against the RPA at the same structures, 36 barriers of defects with H were on average 12% lower in r²SCAN, and 7 to 8% in HSE06 and DD-PBE0, while HISS's scattered by 12%. For 24 of bare vacancies, the root mean square difference was 5% in HSE06 and DD-PBE0, 10% in r²SCAN and 14% in HISS.", "lab_check": "We found no measured barrier or rate that is known to be this defect's, so these values are unchecked. Models of films' anneals and transistors' drift that were built on like calculations have missed their tests against measurements.", "cell": {"atoms": "In24 Ga24 Zn24 O96", "side_Å": 12.92, "film's_density_g/cm³": 5.84}, "site": "cell 8, site 85, an O that was chosen beside its cell's widest void", "charges": [{"charge": "0", "start": {"hydrogen_is": "H₂", "hydrogen": [{"nearest_O_Å": 2.142, "other_H_Å": 0.753, "Bader_charge_e": 0.04}, {"nearest_O_Å": 2.551, "other_H_Å": 0.753, "Bader_charge_e": -0.05}]}, "search": "33 relaxations at neighbouring places, 29 NEBs and 41 saddles", "ionising": "It can give electrons to the conduction band, as it becomes two hydroxyls. In r²SCAN the lowest such way found has its top 0.99 eV over the start. That is only an upper bound, and has no rate, since the band lies well over its true edge at this k-point.", "hops": [{"hop": "H₂ moves to another place", "saddles_on_the_way": 1, "H_moves_Å": [2.83, 2.49], "film's_change": {"furthest_move": "O by 0.27 Å"}, "saddle": {"its_unstable_mode_moves_most": "H", "hydrogen": [{"nearest_O_Å": 1.979, "other_H_Å": 0.751, "Bader_charge_e": -0.01}, {"nearest_O_Å": 2.2, "other_H_Å": 0.751, "Bader_charge_e": -0.02}], "atoms_within_3.5_Å_of_the_moving_H_xyz": "H 0.00 0.00 0.00; H 0.06 -0.50 0.56; O 0.41 1.82 -1.17; O -1.38 -0.65 -1.74; Ga -2.55 -0.04 -0.50; Ga 1.97 1.80 -0.27; O 0.35 -1.29 2.35; O 2.63 0.39 0.74; Zn 1.57 0.18 2.36; Zn -0.48 0.86 -2.68; O -2.70 -1.14 0.95; In -0.95 -2.67 -1.32; Zn -1.64 -0.89 2.54; O -2.68 1.73 -0.06; Zn -1.07 2.95 -0.69", "imaginary_wavenumber_cm⁻¹": 246}, "end": {"hydrogen_is": "H₂", "hydrogen": [{"nearest_O_Å": 2.45, "other_H_Å": 0.751, "Bader_charge_e": -0.07}, {"nearest_O_Å": 2.222, "other_H_Å": 0.751, "Bader_charge_e": 0.04}]}, "end_over_the_start_eV": {"r²SCAN": 0.07, "HSE06": 0.07, "DD-PBE0": 0.07, "HISS": 0.09, "HSE06, relaxed": 0.07}, "barrier_eV": {"r²SCAN": 0.23, "HSE06": 0.21, "DD-PBE0": 0.21, "HISS": 0.21, "HSE06, relaxed": 0.21}, "barrier's_range_across_methods": {"eV": 0.02, "percent_of_their_mean": 8}, "zero-point_change_eV": 0.0, "rates": {"100 °C": {"prefactor_THz": 4.5, "log10_of_the_rate_per_second": {"r²SCAN": 9.6, "HSE06": 9.8, "DD-PBE0": 9.8, "HISS": 9.8, "HSE06, relaxed": 9.8}, "range_in_decades": 0.2, "H's_rate_over_D's": 1.3}, "250 °C": {"prefactor_THz": 4.6, "log10_of_the_rate_per_second": {"r²SCAN": 10.5, "HSE06": 10.6, "DD-PBE0": 10.6, "HISS": 10.6, "HSE06, relaxed": 10.6}, "range_in_decades": 0.2, "H's_rate_over_D's": 1.4}, "400 °C": {"prefactor_THz": 4.7, "log10_of_the_rate_per_second": {"r²SCAN": 11.0, "HSE06": 11.1, "DD-PBE0": 11.1, "HISS": 11.1, "HSE06, relaxed": 11.1}, "range_in_decades": 0.1, "H's_rate_over_D's": 1.4}}}, {"hop": "from H₂ to one H on metal and a hydroxyl", "saddles_on_the_way": 1, "H_moves_Å": [1.14, 0.5], "film's_change": {"furthest_move": "Zn by 0.65 Å", "move_over_0.5_Å": "1 Zn and 1 In", "bonds_broken": "1 In–O and 1 Zn–O"}, "saddle": {"its_unstable_mode_moves_most": "H", "hydrogen": [{"nearest_O_Å": 1.24, "next_O_Å": 2.78, "between_those_O_Å": 3.38, "nearest_O's_metals": "Ga at 1.88 Å (4 O), Zn at 1.97 Å (4 O), Zn at 2.23 Å (4 O)", "other_H_Å": 0.979, "Bader_charge_e": 0.42}, {"nearest_O_Å": 2.214, "its_metals": "In at 2.00 Å (4 O)", "other_H_Å": 0.979, "Bader_charge_e": -0.42}], "atoms_within_3.5_Å_of_the_moving_H_xyz": "H 0.00 0.00 0.00; H 0.14 0.00 -0.97; O -0.09 0.14 1.23; Zn 1.13 1.68 1.43; In -1.20 -1.04 -2.02; Ga 0.48 -1.36 2.21; O -0.92 -2.54 -0.65; Zn -2.24 0.58 1.62; Zn 2.72 -0.09 -0.85; O 2.19 1.82 -0.20; O -3.10 0.28 -0.04; O 2.24 -2.01 -0.93; O -1.84 0.86 -2.67", "imaginary_wavenumber_cm⁻¹": 637}, "end": {"hydrogen_is": "one H on metal and a hydroxyl", "hydrogen": [{"nearest_O_Å": 0.99, "next_O_Å": 2.38, "between_those_O_Å": 2.96, "nearest_O's_metals": "Ga at 1.87 Å (4 O), Zn at 1.95 Å (4 O)", "other_H_Å": 1.524, "Bader_charge_e": 0.58}, {"nearest_O_Å": 2.467, "its_metals": "Zn at 1.85 Å (4 O), In at 2.03 Å (4 O)", "other_H_Å": 1.524, "Bader_charge_e": -0.48}]}, "end_over_the_start_eV": {"r²SCAN": 0.24, "HSE06": 0.15, "DD-PBE0": 0.14, "HISS": 0.18, "HSE06, relaxed": 0.14}, "barrier_eV": {"r²SCAN": 0.43, "HSE06": 0.42, "DD-PBE0": 0.43, "HISS": 0.5, "HSE06, relaxed": 0.42}, "barrier's_range_across_methods": {"eV": 0.09, "percent_of_their_mean": 19}, "zero-point_change_eV": -0.06, "rates": {"100 °C": {"prefactor_THz": 59.0, "log10_of_the_rate_per_second": {"r²SCAN": 8.0, "HSE06": 8.1, "DD-PBE0": 7.9, "HISS": 7.0, "HSE06, relaxed": 8.1}, "range_in_decades": 1.1, "H's_rate_over_D's": 2.8}, "250 °C": {"prefactor_THz": 28.0, "log10_of_the_rate_per_second": {"r²SCAN": 9.3, "HSE06": 9.4, "DD-PBE0": 9.3, "HISS": 8.6, "HSE06, relaxed": 9.4}, "range_in_decades": 0.8, "H's_rate_over_D's": 2.3}, "400 °C": {"prefactor_THz": 18.0, "log10_of_the_rate_per_second": {"r²SCAN": 10.0, "HSE06": 10.1, "DD-PBE0": 10.0, "HISS": 9.5, "HSE06, relaxed": 10.1}, "range_in_decades": 0.6, "H's_rate_over_D's": 2.1}}}, {"hop": "from H₂ to one H on metal and a hydroxyl", "saddles_on_the_way": 1, "H_moves_Å": [2.24, 1.38], "film's_change": {"furthest_move": "O by 0.51 Å", "move_over_0.5_Å": "1 O", "bonds_broken": "1 Zn–O"}, "saddle": {"its_unstable_mode_moves_most": "H", "hydrogen": [{"nearest_O_Å": 1.444, "next_O_Å": 2.72, "between_those_O_Å": 3.18, "nearest_O's_metals": "Ga at 1.79 Å (4 O), Zn at 1.88 Å (5 O)", "its_metals": "Zn at 1.89 Å (3 O)", "other_H_Å": 0.87, "Bader_charge_e": 0.29}, {"nearest_O_Å": 2.304, "its_metals": "Zn at 1.78 Å (3 O)", "other_H_Å": 0.87, "Bader_charge_e": -0.27}], "atoms_within_3.5_Å_of_the_moving_H_xyz": "H 0.00 0.00 0.00; H -0.37 0.78 0.11; O 0.77 -1.17 -0.35; Zn 1.28 1.36 -0.24; Ga 0.05 -1.57 -1.95; O -2.39 -1.29 0.01; O 0.62 -0.90 2.55; Zn 1.45 -2.34 0.96; O -1.66 1.36 1.98; O 1.67 1.29 -2.10; O -1.09 -0.26 -2.77; Ga -1.07 -0.16 2.83; O 2.61 1.28 1.21; In -2.83 -0.15 -1.60; O 0.72 3.18 0.48; Zn 1.92 0.47 2.78; Zn -0.41 2.80 2.01", "imaginary_wavenumber_cm⁻¹": 506}, "end": {"hydrogen_is": "one H on metal and a hydroxyl", "hydrogen": [{"nearest_O_Å": 0.992, "next_O_Å": 2.54, "between_those_O_Å": 2.9, "nearest_O's_metals": "Ga at 1.83 Å (4 O), Zn at 1.92 Å (5 O)", "other_H_Å": 1.459, "Bader_charge_e": 0.58}, {"nearest_O_Å": 2.403, "its_metals": "Zn at 1.58 Å (3 O)", "other_H_Å": 1.459, "Bader_charge_e": -0.41}]}, "end_over_the_start_eV": {"r²SCAN": 0.19, "HSE06": 0.13, "DD-PBE0": 0.13, "HISS": 0.15, "HSE06, relaxed": 0.13}, "barrier_eV": {"r²SCAN": 0.63, "HSE06": 0.62, "DD-PBE0": 0.62, "HISS": 0.65, "HSE06, relaxed": 0.62}, "barrier's_range_across_methods": {"eV": 0.03, "percent_of_their_mean": 5}, "zero-point_change_eV": 0.0, "rates": {"100 °C": {"prefactor_THz": 4.3, "log10_of_the_rate_per_second": {"r²SCAN": 4.1, "HSE06": 4.3, "DD-PBE0": 4.3, "HISS": 3.9, "HSE06, relaxed": 4.3}, "range_in_decades": 0.4, "H's_rate_over_D's": 1.8}, "250 °C": {"prefactor_THz": 3.5, "log10_of_the_rate_per_second": {"r²SCAN": 6.4, "HSE06": 6.6, "DD-PBE0": 6.6, "HISS": 6.3, "HSE06, relaxed": 6.6}, "range_in_decades": 0.3, "H's_rate_over_D's": 1.8}, "400 °C": {"prefactor_THz": 2.9, "log10_of_the_rate_per_second": {"r²SCAN": 7.7, "HSE06": 7.8, "DD-PBE0": 7.8, "HISS": 7.6, "HSE06, relaxed": 7.8}, "range_in_decades": 0.2, "H's_rate_over_D's": 1.7}}}]}], "note_on_the_runs": "A run of rough relaxations has up to four, with the time of all and the steps of the longest.", "run_times": ["rough r²SCAN relaxations of a search, in our DFT code, 9 runs (170 atoms): 103 to 685 s each on 8 vCPUs (AMD EPYC).", "rough r²SCAN bands, with their saddles and descents, in our DFT code, 29 runs (170 atoms): 514 to 2,675 s each on 8 vCPUs (AMD EPYC).", "r²SCAN saddle search and single point, in our DFT code, 4 runs (170 atoms): 217 to 277 s each on 8 vCPUs (AMD EPYC).", "single points in HSE06, DD-PBE0, HISS, with the search for lower states, in our DFT code, 6 runs (170 atoms): 39 to 56 s each on one H200.", "HSE06 saddle search and single point, in our DFT code, 3 runs (170 atoms): 28 to 35 s each on one H200.", "r²SCAN relaxation and single point, in our DFT code, 3 runs (170 atoms): 193 to 254 s each on 8 vCPUs (AMD EPYC).", "HSE06 relaxation and single point, in our DFT code, 3 runs (170 atoms): 22 to 26 s each on one H200.", "the whole cell's rough r²SCAN force constants, by finite differences, in our DFT code, 4 runs (170 atoms): 178 to 210 s each on one H200."]}